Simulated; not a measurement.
{"title": "Electromigration barriers: the divacancy in HfSi2", "crystal": {"formula": "HfSi2", "structure": "C49", "space group": "Cmcm (63)", "r²SCAN conventional cell's edges in Å, and its angles": [3.656, 14.59, 3.641, 90.0, 90.0, 90.0]}, "method": "Plane-wave PAW DFT in our DFT code, in a periodic cell of 108 sites, at the perfect crystal's lattice at 0 K, with no spin–orbit coupling or zero-point energy. The learned potential PET-MAD proposed the starting structures, and gives none of the values. Structures and vibrations are r²SCAN's, without spin, with 0.25 eV of Gaussian smearing and k-points about 0.24 Å⁻¹ apart. Energies are single points on an interpolated mesh that is three times as fine, extrapolated from 0.15 eV of smearing to none, each with a search for lower electronic and magnetic states at 0.34 Å⁻¹. PBEsol and RPBE take those structures, scaled to their own volumes of the crystal. The smooth cutoff's middle is 360 eV in r²SCAN and 360 eV in the others. Each energy is corrected to zero pressure, by r²SCAN's stress and bulk modulus. The vibrations of form 2 were run separately, in 5 minutes on an H100, and aren't among its listed runs.", "lab_check": "This method missed its lab check. The main method differed from the measured values of 12 energies of vacancies' formation and migration by 12% on average; 5 elements' activation energies of self-diffusion by 3% on average; 5 elements' diffusion coefficients at high temperatures by a factor of 6.9 on average (all too low); 7 tracers' activation energies in compounds by 27% on average (5 too high); and 4 tracers' diffusion coefficients in compounds by a factor of 110 on average (all too low). Those are in Al, Co, Cu, Mo, MoSi2, Ni2Si, Ni3Al, NiAl, TiAl and W, and we found no firm value for Ru, Rh or Ir. Only the compounds' tracers were outside our limits. Compounds were taken as exactly stoichiometric, though a slight excess of one element can move their energies by more than these misses.", "our_tests": "In r²SCAN, in five or six crystals of high symmetry, cells of over twice the size moved 24 single defects' formation energies by 2% on average (0.13 eV at most), and 10 vacancies' barriers by 2% (0.08 eV). One of those cells' 9 searches for an interstitial missed its lowest form, by 0.2 eV. Denser k-points moved such energies by under 1% on average, and prefactors by up to threefold. A second search, on another potential, repeated 20 of 20 defects' barriers, and VASP's single points differed on 13 by under 1% on average (0.04 eV at most). A search can still miss a lower form or route. ", "about": "As this defect travels it carries 1 Hf atom the other way and 1 Si atom the other way. A migration barrier is the highest saddle of the lowest route found on which the defect advances without end, over the lowest form that has the same atoms, which needn't lie on that route. How much it carries depends on its number too, so the activation energy adds its formation energy, with atoms taken from or given to the bulk. That is an effective energy at 300 °C, with the chemical potentials that the bulk's single defects set at the exact composition. Rates are from classical harmonic transition-state theory, with the forms in equilibrium with each other, and are poor for barriers under about 0.15 eV. All methods use r²SCAN's vibrations of all the free atoms, in which any mode under 1.0 THz counts as that, but for a saddle's unstable one. Diffusion is that of a walk on the listed hops. A hop with no prefactor of its own takes that of r²SCAN's limiting one, and a form with no vibrations of its own takes the entropy of r²SCAN's lowest. The walk's count of parallel paths can be threefold off. The temperatures stand for a working chip, an accelerated test and the hottest step in making its wiring, at zero pressure. The current's force isn't calculated here. Lengths are in Å, volumes in Å³, charges in e and moments in μB. Bader charges are rough, and are left out where the program found their basins unstable.", "search": {"about": "The potential tried hops of near atoms of either element into an empty site, and of two in a chain where one alone fell back. The defect had to stay within about 5 Å across, with at most three further misplaced atoms or empty sites. It sought no saddle over 7 eV. r²SCAN screened the likely hops by single points, and refined the lowest routes by climbing-image elastic bands.", "on the potential": {"forms": 150, "elastic bands": 1073}, "in r²SCAN": {"single points": 26, "relaxations": 5, "elastic bands": 5}}, "effective formation energy of its lowest form, eV": {"r²SCAN": 1.62, "PBEsol": 1.99, "RPBE": 1.46, "spread": "0.52 eV, or 31% of their mean size"}, "binding energy of form 1 against its parts far apart (Si vacancy and Hf vacancy), in eV, positive if bound": {"r²SCAN": -0.36, "PBEsol": -0.33, "RPBE": -0.33}, "supercell": [[10.9682, 0.0, 0.0], [-5.4841, 7.2948, 10.9243], [5.4841, -7.2948, 10.9243]], "perfect crystal, in r²SCAN": {"Si": {"mean Bader charge": -0.73, "mean Bader volume": 17.6}, "Hf": {"mean Bader charge": 1.46, "mean Bader volume": 13.4}}, "forms, with energies over each method's lowest": [{"form": 1, "energy, eV": {"r²SCAN": 0.0, "PBEsol": 0.0, "RPBE": 0.0}, "in r²SCAN": {"parts": [{"part": "Si vacancy", "site's multiplicity and symmetry": "4, m2m", "neighbours": {"Si": "1 at 2.08, 1 at 2.17", "Hf": "3 at 2.73, 1 at 2.92, 1 at 2.97"}, "neighbours in the perfect cell": {"Si": "2 at 2.39", "Hf": "4 at 2.69, 2 at 2.95"}, "neighbours' mean Bader charges": {"Si": -0.99, "Hf": 1.47}}, {"part": "Hf vacancy", "neighbours": {"Si": "1 at 2.43, 1 at 2.47, 1 at 2.52, 1 at 2.66, 3 at 2.70, 1 at 2.75, 1 at 2.86"}, "neighbours in the perfect cell": {"Si": "4 at 2.69, 4 at 2.79, 2 at 2.95"}, "neighbours' mean Bader charges": {"Si": -0.6}}], "the parts' distances from each other": [2.69], "structure": {"elements, in order": "Si71Hf35", "positions": [[7.3039, -3.6474, 13.6547], [7.2954, 3.5287, 11.8826], [7.3127, -6.5406, 11.8323], [1.8255, -0.7966, 2.73], [1.8256, 3.6573, 6.3499], [7.3107, 3.5678, 15.4351], [1.8282, 0.749, 4.5528], [1.8368, -0.7926, 6.3879], [1.8321, 3.6372, 10.0125], [12.8026, -3.6233, 8.2022], [1.8198, 0.7839, 8.1948], [1.8306, -0.7772, 10.0172], [1.8329, 3.6288, 13.6598], [12.8007, -3.625, 11.8384], [1.8582, 0.7541, 11.8395], [1.8238, -0.7847, 13.6689], [7.3146, -3.647, 6.382], [12.7987, -3.6279, 15.479], [1.8178, 0.7703, 15.481], [1.8337, -0.7824, 17.2877], [7.3087, -3.6341, 10.0294], [7.3097, 3.6589, 8.1921], [1.8285, 0.7715, 19.1099], [-3.6562, 6.5006, 10.0075], [10.9686, -3.6535, 13.6547], [0.007, 3.6487, 11.8438], [10.9708, -6.5349, 11.8336], [5.4828, -0.7903, 2.7255], [5.4824, 3.651, 6.3644], [0.0036, 3.6457, 15.4686], [5.4819, 0.7591, 4.5446], [5.4837, -0.7872, 6.3584], [5.4889, 3.6199, 10.0204], [5.4856, -3.6363, 8.2022], [5.477, 0.7299, 8.1851], [5.501, -0.493, 10.1861], [5.5257, 3.5521, 13.6508], [5.4875, -3.631, 11.844], [5.511, -0.5339, 13.5684], [10.9736, -3.6373, 6.3899], [5.4833, -3.6411, 15.4712], [5.6365, 0.9057, 15.3546], [5.4791, -0.6863, 17.2574], [10.9641, -3.6386, 10.0296], [0.0, 3.6472, 8.1989], [5.4843, 0.7624, 19.1262], [-0.0021, 6.5089, 10.0199], [3.67, -3.643, 13.655], [3.6952, 3.5959, 11.844], [14.625, -6.5372, 11.8333], [9.146, -0.7965, 2.7315], [-1.8224, 3.6559, 6.3562], [3.6544, 3.649, 15.4704], [9.1415, 0.7558, 4.552], [9.1362, -0.7867, 6.3805], [-1.8302, 3.6421, 9.9976], [9.1382, -3.6345, 8.1974], [9.146, 0.7783, 8.1861], [9.15, -0.6797, 10.0641], [-1.8662, 3.5662, 13.6574], [9.1349, -3.6362, 11.8414], [8.9161, 0.9315, 11.9422], [9.1099, -0.6861, 13.6542], [3.657, -3.6396, 6.3947], [9.1321, -3.633, 15.4694], [9.0074, 0.8758, 15.4033], [9.1403, -0.7108, 17.2549], [3.6713, -3.6274, 10.0342], [3.6563, 3.6506, 8.198], [9.1415, 0.7609, 19.1222], [3.659, 6.5034, 10.0127], [7.3333, -1.5447, 11.8379], [7.3062, 1.5516, 17.3208], [7.2832, -1.5159, 15.4557], [12.7988, -5.7447, 10.0183], [7.3053, -1.5312, 19.0971], [7.3161, 1.54, 2.7338], [1.8331, 5.743, 11.8309], [7.3084, 1.5423, 6.3749], [7.3117, -1.5401, 4.5573], [7.3179, 1.5464, 9.949], [7.3016, -1.5212, 8.2267], [-0.009, 1.5292, 13.6513], [10.9739, -1.5322, 11.8494], [-0.0131, 1.5318, 17.2918], [10.9687, -1.5352, 15.4691], [5.4848, -5.7586, 10.0177], [10.9608, -1.5296, 19.1075], [0.0019, 1.5242, 2.7279], [5.4888, 5.7336, 11.8376], [0.0004, 1.5352, 6.3642], [10.9782, -1.5598, 4.5492], [-0.0135, 1.5303, 10.0336], [10.9632, -1.5276, 8.2047], [3.6321, 1.5229, 13.6984], [3.6657, -1.5123, 11.8624], [3.6715, 1.5371, 17.2773], [3.68, -1.5269, 15.4594], [9.1386, -5.7555, 10.0118], [3.6686, -1.532, 19.109], [3.6544, 1.5311, 2.7305], [-1.8386, 5.7162, 11.843], [3.6573, 1.538, 6.3711], [3.6507, -1.5635, 4.5474], [3.6371, 1.5308, 9.9797], [3.6866, -1.5192, 8.2227]]}}}, {"form": 2, "energy, eV": {"r²SCAN": 0.05, "PBEsol": 0.01, "RPBE": 0.02}, "in r²SCAN": {"parts": [{"part": "Si vacancy", "site's multiplicity and symmetry": "4, m2m"}, "Hf vacancy"], "the parts' distances from each other": [4.98], "its vibrations' entropy over form 1's, with thermal expansion, in k": 0.0, "its share of these defects at 300 °C": 0.08}}, {"form": 3, "energy, eV": {"r²SCAN": 1.35, "PBEsol": 1.26, "RPBE": 1.18}, "in r²SCAN": {"parts": ["Hf vacancy", "Hf vacancy", {"part": "Hf on Si's site", "site's multiplicity and symmetry": "4, m2m"}], "the parts' distances from each other, from an antisite's lattice site": [3.64, 2.69, 2.69], "other atoms far off any site, with that distance": [["Hf", 0.88]]}}, {"form": 4, "energy, eV": {"r²SCAN": 1.68, "PBEsol": 1.55, "RPBE": 1.5}, "in r²SCAN": {"parts": ["Hf vacancy", "Hf vacancy", {"part": "Hf on Si's site", "site's multiplicity and symmetry": "4, m2m"}], "the parts' distances from each other, from an antisite's lattice site": [3.66, 2.69, 2.69], "other atoms far off any site, with that distance": [["Hf", 0.8]]}}], "hops, with energies likewise": [{"hop": 1, "from form": 1, "to form": 1, "moves": ["Si goes 3.21 Å along about ⟨100⟩, from Si's site to Si's site"], "saddle, eV": {"r²SCAN": 1.18, "PBEsol": 1.08, "RPBE": 1.07}}, {"hop": 2, "from form": 1, "to form": 1, "moves": ["Si goes 3.4 Å along about ⟨001⟩, from Si's site to Si's site"], "saddle, eV": {"r²SCAN": 1.38, "PBEsol": 1.28, "RPBE": 1.21}}, {"hop": 3, "from form": 1, "to form": 3, "moves": ["Hf goes 2.26 Å, from Hf's site to off the sites"], "saddle, eV": {"r²SCAN": 2.26, "PBEsol": 2.1, "RPBE": 2.0}, "r²SCAN Vineyard prefactor from form 1, THz": 41.0}, {"hop": 4, "from form": 1, "to form": 4, "moves": ["Hf goes 2.32 Å, from Hf's site to Si's site"], "saddle, eV": {"r²SCAN": 2.42, "PBEsol": 2.26, "RPBE": 2.16}, "r²SCAN Vineyard prefactor from form 1, THz": 35.0}], "directions": {"along a": {"the hops in one period of r²SCAN's route, each in some orientation and sense": [4, 4, 1], "limiting hop": {"r²SCAN": 4, "PBEsol": 4, "RPBE": 4}, "migration barrier, eV": {"r²SCAN": 2.42, "PBEsol": 2.26, "RPBE": 2.16, "spread": "0.26 eV, or 11% of their mean size"}, "activation energy, with its formation, eV": {"r²SCAN": 4.04, "PBEsol": 4.24, "RPBE": 3.63, "spread": "0.62 eV, or 16% of their mean size"}, "r²SCAN migration volume": 1.9, "rates": {"r²SCAN unstable mode, i THz": 2.4, "r²SCAN Vineyard prefactor from form 1, in the fixed cell, THz": 35.0, "prefactor with thermal expansion, as used, THz": 61.0, "log10 of the passages over one such saddle each way, per second, over the number of defects in the lowest form": {"100 °C": {"r²SCAN": -18.9, "PBEsol": -16.7, "RPBE": -15.4, "spread": 3.5}, "300 °C": {"r²SCAN": -7.5, "PBEsol": -6.1, "RPBE": -5.2, "spread": 2.3}, "400 °C": {"r²SCAN": -4.3, "PBEsol": -3.1, "RPBE": -2.4, "spread": 1.9}}}, "log10 of the defect's own diffusion coefficient at 300 °C, in cm²/s": {"r²SCAN": -23.0, "PBEsol": -21.6, "RPBE": -20.8}, "limiting saddle, in r²SCAN": {"moving atoms": [{"element": "Hf", "off the straight line": 0.23, "neighbours": {"Si": "1 at 2.59, 1 at 2.66, 1 at 2.71, 1 at 2.75, 1 at 2.83, 1 at 3.13", "Hf": "1 at 3.03, 1 at 3.19"}, "Bader charge": 1.46, "Bader volume": 16.1}], "structure": {"elements, in order": "Si71Hf35", "positions": [[7.3217, -3.6734, 13.6628], [7.2658, 3.5408, 11.8783], [7.3183, -6.5335, 11.8338], [1.8304, -0.7908, 2.7384], [1.8298, 3.6436, 6.3626], [7.3351, 3.5902, 15.4539], [1.8264, 0.7483, 4.5653], [1.8277, -0.8136, 6.3879], [1.8098, 3.6677, 9.9857], [12.7957, -3.6248, 8.2001], [1.7944, 0.768, 8.1763], [1.8236, -0.7306, 10.035], [1.8645, 3.5723, 13.6542], [12.7855, -3.6503, 11.8426], [1.9399, 0.8458, 11.8777], [1.8622, -0.7045, 13.6723], [7.3146, -3.6375, 6.3974], [12.7922, -3.638, 15.4795], [1.9315, 0.8782, 15.4138], [1.8181, -0.7015, 17.2547], [7.3047, -3.6257, 10.0411], [7.3085, 3.6689, 8.1904], [1.833, 0.7917, 19.107], [-3.6477, 6.5119, 9.9987], [10.9714, -3.6625, 13.6598], [-0.0046, 3.6535, 11.8462], [10.9655, -6.5472, 11.8334], [5.4851, -0.8067, 2.7344], [5.4833, 3.6587, 6.3637], [-0.0052, 3.6517, 15.4686], [5.4849, 0.7469, 4.5613], [5.4902, -0.8007, 6.3857], [5.4893, 3.6734, 9.9841], [5.4866, -3.6267, 8.2103], [5.4767, 0.7305, 8.2124], [5.4425, -0.4106, 10.2934], [5.5394, 3.6285, 13.6591], [5.4867, -3.6465, 11.8558], [5.5572, -0.8993, 13.6929], [10.9689, -3.6442, 6.3882], [5.4853, -3.6622, 15.4855], [5.6145, 0.8543, 15.2725], [5.4781, -0.6788, 17.2374], [10.9607, -3.6389, 10.0359], [-0.0124, 3.6582, 8.1917], [5.4813, 0.7602, 19.1146], [-0.0057, 6.5037, 10.012], [3.6581, -3.6781, 13.67], [3.6839, 3.674, 11.7828], [14.6209, -6.5269, 11.8317], [9.143, -0.7843, 2.731], [-1.8304, 3.65, 6.3597], [3.6411, 3.581, 15.444], [9.1334, 0.7496, 4.5645], [9.1247, -0.7977, 6.3965], [-1.8321, 3.6523, 10.0016], [9.1322, -3.6261, 8.1928], [9.1339, 0.7864, 8.2064], [9.1472, -0.6767, 10.0756], [-1.8682, 3.5829, 13.6584], [9.1421, -3.6383, 11.8454], [8.9512, 0.9099, 11.9418], [9.1111, -0.7038, 13.6609], [3.6571, -3.6347, 6.397], [9.1558, -3.6487, 15.4772], [9.0113, 0.872, 15.4013], [9.1573, -0.6936, 17.2599], [3.6612, -3.6422, 10.0313], [3.6544, 3.6912, 8.1667], [9.1409, 0.7901, 19.1123], [3.6531, 6.52, 9.9979], [7.3263, -1.5412, 11.8474], [7.2991, 1.5491, 17.2981], [7.3328, -1.5722, 15.5026], [12.7891, -5.7535, 10.013], [7.3034, -1.5146, 19.0862], [7.3069, 1.5196, 2.74], [1.8336, 5.7348, 11.8399], [7.3051, 1.5366, 6.3846], [7.323, -1.5655, 4.5542], [7.295, 1.5704, 9.9957], [7.2938, -1.5077, 8.253], [-0.0114, 1.5355, 13.6546], [10.9851, -1.5267, 11.8681], [-0.0035, 1.5378, 17.2797], [10.972, -1.5362, 15.4588], [5.4886, -5.7565, 10.0189], [10.9712, -1.5055, 19.0936], [0.0017, 1.5183, 2.7381], [5.4933, 5.7756, 11.82], [-0.0128, 1.5313, 6.3713], [10.9629, -1.5763, 4.5494], [-0.0032, 1.5405, 10.0404], [10.9571, -1.5258, 8.2172], [4.5923, 1.3134, 12.761], [3.6246, -1.5906, 11.8552], [3.6747, 1.5436, 17.2883], [3.6635, -1.5419, 15.4757], [9.1405, -5.7507, 10.0135], [3.6606, -1.5227, 19.0886], [3.6607, 1.5195, 2.739], [-1.8367, 5.7325, 11.8426], [3.6574, 1.5306, 6.3822], [3.6539, -1.5517, 4.5637], [3.5907, 1.585, 9.9095], [3.6714, -1.5147, 8.2409]]}}}, "along b": "The search found no route that advances without end.", "along c": {"the hops in one period of r²SCAN's route, each in some orientation and sense": [3, 3, 2], "limiting hop": {"r²SCAN": 3, "PBEsol": 3, "RPBE": 3}, "migration barrier, eV": {"r²SCAN": 2.26, "PBEsol": 2.1, "RPBE": 2.0, "spread": "0.25 eV, or 12% of their mean size"}, "activation energy, with its formation, eV": {"r²SCAN": 3.88, "PBEsol": 4.09, "RPBE": 3.47, "spread": "0.62 eV, or 16% of their mean size"}, "r²SCAN migration volume": 0.8, "rates": {"r²SCAN unstable mode, i THz": 2.5, "r²SCAN Vineyard prefactor from form 1, in the fixed cell, THz": 41.0, "prefactor with thermal expansion, as used, THz": 52.0, "log10 of the passages over one such saddle each way, per second, over the number of defects in the lowest form": {"100 °C": {"r²SCAN": -16.8, "PBEsol": -14.7, "RPBE": -13.4, "spread": 3.4}, "300 °C": {"r²SCAN": -6.1, "PBEsol": -4.8, "RPBE": -3.9, "spread": 2.2}, "400 °C": {"r²SCAN": -3.2, "PBEsol": -2.0, "RPBE": -1.3, "spread": 1.9}}}, "log10 of the defect's own diffusion coefficient at 300 °C, in cm²/s": {"r²SCAN": -21.7, "PBEsol": -20.3, "RPBE": -19.5}, "limiting saddle, in r²SCAN": {"moving atoms": [{"element": "Hf", "off the straight line": 0.17, "neighbours": {"Si": "1 at 2.60, 1 at 2.63, 1 at 2.64, 1 at 2.73, 1 at 2.91, 1 at 3.11", "Hf": "1 at 3.14, 1 at 3.16"}, "Bader charge": 1.44, "Bader volume": 15.9}], "structure": {"elements, in order": "Si71Hf35", "positions": [[7.3137, -3.6563, 13.6528], [7.3073, 3.6652, 11.9523], [7.3156, -6.5313, 11.8363], [1.8294, -0.7792, 2.7491], [1.8253, 3.6581, 6.3544], [7.302, 3.577, 15.4175], [1.8312, 0.7796, 4.568], [1.8174, -0.7817, 6.3819], [1.8116, 3.6516, 10.0133], [12.7861, -3.6378, 8.1901], [1.8069, 0.7727, 8.1955], [1.8176, -0.7865, 10.013], [1.8348, 3.6515, 13.6585], [12.7997, -3.6313, 11.8338], [1.8442, 0.7545, 11.833], [1.8303, -0.7779, 13.6527], [7.3205, -3.6489, 6.379], [12.8134, -3.6195, 15.4837], [1.8457, 0.7756, 15.465], [1.8522, -0.7936, 17.2768], [7.3127, -3.6675, 10.0105], [7.3172, 3.5791, 8.2411], [1.8319, 0.7659, 19.0986], [-3.6576, 6.5119, 10.0104], [10.9777, -3.6559, 13.6524], [0.0008, 3.6493, 11.844], [10.975, -6.5438, 11.8361], [5.4806, -0.7913, 2.7402], [5.4858, 3.6477, 6.3665], [0.0112, 3.6588, 15.4782], [5.4836, 0.7622, 4.5575], [5.4865, -0.7431, 6.3957], [5.4535, 3.6406, 10.0547], [5.4822, -3.6566, 8.1851], [5.5516, 0.7773, 8.2911], [5.4322, -0.8171, 10.0389], [5.5005, 3.6009, 13.6535], [5.4864, -3.6459, 11.8309], [5.6312, -0.352, 13.403], [10.9759, -3.6365, 6.379], [5.4871, -3.63, 15.4622], [5.6241, 0.8709, 15.3689], [5.4785, -0.7083, 17.2456], [10.9656, -3.6509, 10.0217], [0.0002, 3.6535, 8.2012], [5.4804, 0.7559, 19.1151], [-0.0088, 6.4974, 10.0089], [3.6772, -3.636, 13.6435], [3.6581, 3.6414, 11.8414], [14.6196, -6.5315, 11.8344], [9.1312, -0.7888, 2.7402], [-1.8261, 3.6657, 6.3439], [3.6541, 3.659, 15.4703], [9.1395, 0.7672, 4.556], [9.1496, -0.7131, 6.4148], [-1.8799, 3.58, 10.0238], [9.1436, -3.6435, 8.1916], [9.0309, 0.8866, 8.2591], [9.1082, -0.6253, 10.0529], [-1.8409, 3.5933, 13.6929], [9.1534, -3.6657, 11.8409], [8.9866, 0.9018, 11.9385], [9.1406, -0.7138, 13.6699], [3.6512, -3.6487, 6.3792], [9.1428, -3.6363, 15.4795], [9.0133, 0.8765, 15.3905], [9.15, -0.7217, 17.2496], [3.6549, -3.653, 10.0219], [3.646, 3.6517, 8.201], [9.1464, 0.7566, 19.111], [3.6523, 6.5077, 10.008], [7.3653, -1.6106, 11.8376], [7.3073, 1.5427, 17.3116], [7.2978, -1.5126, 15.4442], [12.7942, -5.7578, 10.0087], [7.3087, -1.5253, 19.0884], [7.3171, 1.5458, 2.7352], [1.8178, 5.7657, 11.833], [7.3062, 1.5469, 6.3617], [7.3103, -1.5256, 4.5822], [6.5868, 1.3247, 10.9604], [7.3107, -1.5345, 8.2099], [0.0112, 1.5368, 13.6647], [10.9576, -1.5366, 11.8404], [-0.0033, 1.5248, 17.2758], [10.9858, -1.5351, 15.4682], [5.4843, -5.7677, 10.0084], [10.9791, -1.5579, 19.1157], [-0.0001, 1.5277, 2.7302], [5.4735, 5.778, 11.8537], [-0.01, 1.539, 6.3772], [10.9614, -1.5351, 4.5576], [-0.007, 1.5377, 10.0249], [10.9542, -1.5327, 8.2083], [3.6692, 1.5518, 13.6359], [3.6568, -1.5239, 11.8529], [3.6751, 1.5327, 17.2713], [3.6963, -1.5034, 15.4202], [9.1436, -5.7719, 10.0089], [3.6519, -1.5598, 19.1165], [3.6622, 1.5273, 2.7377], [-1.8408, 5.7207, 11.8425], [3.67, 1.5342, 6.3991], [3.6575, -1.5452, 4.5668], [3.6115, 1.5277, 9.9763], [3.6519, -1.5466, 8.1957]]}}}}, "for reference, copper's vacancy, calculated alike": {"migration barrier, eV": {"r²SCAN": 0.81, "PBEsol": 0.82, "RPBE": 0.69}, "activation energy, with its formation, eV": {"r²SCAN": 1.96, "PBEsol": 2.07, "RPBE": 1.68}}, "doubts": ["Some of these results are doubtful; see the notes after them."], "notes_on_the_results": {"doubts": ["The potential's search left paths untried or unsettled that might be lower."]}, "run_times": ["r²SCAN relaxation of the crystal, and its stresses in each functional, in our DFT code (6 atoms): 218 s on 16 vCPUs (AMD EPYC).", "r²SCAN relaxation in our DFT code (108 atoms): 17 s on 16 vCPUs (AMD EPYC).", "r²SCAN single point, with a search for lower electronic states, in our DFT code (108 atoms): 450 s on 16 vCPUs (Intel Xeon).", "PBEsol single point, with a search for lower electronic states, in our DFT code (108 atoms): 221 s on 16 vCPUs (AMD EPYC).", "RPBE single point, with a search for lower electronic states, in our DFT code (108 atoms): 243 s on 16 vCPUs (AMD EPYC).", "r²SCAN vibrations in our DFT code, 5 runs (106 to 108 atoms): 20 to 850 s each on one H200.", "search for forms and paths on a learned potential (106 atoms): 6,988 s on 16 vCPUs (Intel Xeon).", "r²SCAN single points on proposed structures in our DFT code, 5 runs (106 atoms): 9 to 23 s each on one H200.", "r²SCAN relaxation in our DFT code, 5 runs (106 atoms): 10 to 12 s each on one H200.", "r²SCAN climbing-image elastic band in our DFT code, 5 runs (106 atoms): 22 to 36 s each on one H200.", "r²SCAN single point, with a search for lower electronic states, in our DFT code, 8 runs (106 atoms): 19 to 27 s each on one H200.", "PBEsol single point, with a search for lower electronic states, in our DFT code, 8 runs (106 atoms): 15 to 22 s each on one H200.", "RPBE single point, with a search for lower electronic states, in our DFT code, 8 runs (106 atoms): 14 to 20 s each on one H200."]}